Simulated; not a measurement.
{"series": "The cleavage of wurtzite crystals on (1 0 -1 0), with N between sites, 1 in 4 cells", "what_changes": "the crystal", "about": "These values are gathered from the members' own records, and the series may have further members that aren't given here. A pair of members is compared in the methods that have both. The methods disagree on it if two put it in opposite orders, each by more than any stated margin, and it's otherwise too close to tell if one is within that margin. Signs are counted likewise. A percentage is null where the mean size is within the margin. Agreement between methods doesn't show that they're right.", "quantities": [{"quantity": "the change in the relaxed work of separation, in eV for each guest", "methods_and_checks": ["The work of separation is the energy to part the crystal at a cut, per unit area, and so is the sum of the two new faces' energies. The rigid one moves the two sides apart with no atom relaxed, and the traction is its slope with the opening. The relaxed work's change for each guest is the guest's energy on the new face less that in the crystal, which is the segregation energy in Rice and Wang's theory of embrittlement. A negative one weakens the crystal. The number of guests is fixed, as in a fast fracture, and every cell is neutral. r²SCAN relaxed a member in VASP 6.6.1 (a patched build), and any other functional is a single point on its structures, strained to its own lattice but for HSE06 and r²SCAN+rVV10. Values of this sort haven't been checked against measurements."], "members": [{"member": "AlN", "note": "The clean slab's relaxation reaches its held middle, whose bonds changed by up to 1.4% and whose forces reach 0.5 eV/Å. So a thicker slab may give a lower work.", "r2SCAN": -2.33, "PBEsol": -2.13, "r2SCAN+rVV10": -2.33, "HSE06": -2.32}, {"member": "GaN", "note": "On the face the guest has paired with one of the host's N atoms at 1.10 Å, as in a molecule, so the change in the relaxed work includes that reaction.", "r2SCAN": -2.85, "PBEsol": -2.57, "r2SCAN+rVV10": -2.75, "HSE06": -2.97}], "agreement": {"margin": 0.03, "all methods": {"on_each_member's_sign": {"agree": 2, "disagree": 0}, "on_each_pair's_order": {"agree": 1, "disagree": 0}}, "PBEsol against r2SCAN": {"on_each_member's_sign": {"agree": 2, "disagree": 0}, "on_each_pair's_order": {"agree": 1, "disagree": 0}, "mean_difference": 0.24, "mean_absolute_difference_as_percent_of_the_mean_size": 9.3, "mean_absolute_difference_in_changes_between_members_as_percent_of_their_mean_size": 15.4}, "r2SCAN+rVV10 against r2SCAN": {"on_each_member's_sign": {"agree": 2, "disagree": 0}, "on_each_pair's_order": {"agree": 1, "disagree": 0}, "mean_difference": 0.05, "mean_absolute_difference_as_percent_of_the_mean_size": 1.9, "mean_absolute_difference_in_changes_between_members_as_percent_of_their_mean_size": 19.2}, "HSE06 against r2SCAN": {"on_each_member's_sign": {"agree": 2, "disagree": 0}, "on_each_pair's_order": {"agree": 1, "disagree": 0}, "mean_difference": -0.055, "mean_absolute_difference_as_percent_of_the_mean_size": 2.5, "mean_absolute_difference_in_changes_between_members_as_percent_of_their_mean_size": 25.0}}}, {"quantity": "the change in the peak of the rigid traction, in per cent", "methods_and_checks": ["The work of separation is the energy to part the crystal at a cut, per unit area, and so is the sum of the two new faces' energies. The rigid one moves the two sides apart with no atom relaxed, and the traction is its slope with the opening. The relaxed work's change for each guest is the guest's energy on the new face less that in the crystal, which is the segregation energy in Rice and Wang's theory of embrittlement. A negative one weakens the crystal. The number of guests is fixed, as in a fast fracture, and every cell is neutral. r²SCAN relaxed a member in VASP 6.6.1 (a patched build), and any other functional is a single point on its structures, strained to its own lattice but for HSE06 and r²SCAN+rVV10. Values of this sort haven't been checked against measurements."], "members": [{"member": "AlN", "note": "The clean slab's relaxation reaches its held middle, whose bonds changed by up to 1.4% and whose forces reach 0.5 eV/Å. So a thicker slab may give a lower work.", "r2SCAN": -4.5, "PBEsol": -4.4, "r2SCAN+rVV10": -4.4}, {"member": "GaN", "note": "On the face the guest has paired with one of the host's N atoms at 1.10 Å, as in a molecule, so the change in the relaxed work includes that reaction.", "r2SCAN": -4.6, "PBEsol": -4.4, "r2SCAN+rVV10": -4.3}], "agreement": {"margin": 1.0, "all methods": {"on_each_member's_sign": {"agree": 2, "disagree": 0}, "on_each_pair's_order": {"agree": 0, "disagree": 0, "too_close_to_tell": 1}}, "PBEsol against r2SCAN": {"on_each_member's_sign": {"agree": 2, "disagree": 0}, "on_each_pair's_order": {"agree": 0, "disagree": 0, "too_close_to_tell": 1}, "mean_difference": 0.15, "mean_absolute_difference_as_percent_of_the_mean_size": 3.3, "mean_absolute_difference_in_changes_between_members_as_percent_of_their_mean_size": null}, "r2SCAN+rVV10 against r2SCAN": {"on_each_member's_sign": {"agree": 2, "disagree": 0}, "on_each_pair's_order": {"agree": 0, "disagree": 0, "too_close_to_tell": 1}, "mean_difference": 0.2, "mean_absolute_difference_as_percent_of_the_mean_size": 4.4, "mean_absolute_difference_in_changes_between_members_as_percent_of_their_mean_size": null}}}]}